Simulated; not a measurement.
{"formula": "CaLaF5", "space_group": "C2/c", "property": "infrared spectrum", "method": {"name": "r²SCAN, from the harmonic vibrations at Γ and the Born charges", "program": "dft", "known_error": "In our tests of r²SCAN on 200 measured infrared and Raman lines of 41 crystals, half of the frequencies were within 1.6% and nine in ten within 7%, soft ones worst, but no intensity was compared with a measurement."}, "notes": ["By symmetry, the optical modes are 9Ag + 12Bg, seen in Raman spectra alone; and 8Au + 10Bu, seen in infrared spectra alone.", "Only a few kinds of bond are examined in naming a mode's motion, so it may also stretch others.", "The lines are at their harmonic, transverse frequencies, and a negative one is imaginary. Stability away from Γ wasn't calculated. Intensities are areas, averaged over directions and for a mole of the formula as it's written. A relative one has the largest as 100, and is null where symmetry forbids the line. Brackets give the direction of the field that is absorbed. Only the main shares of the kinetic energy are given.", "The remaining notes are on the crystal's structure and ground state.", "The gap of a halide in r²SCAN is typically 25 to 35% too narrow, by our tests."], "caution": "Some of these results are doubtful; see the notes after them.", "structure": {"cell": {"a": 4.362, "b": 15.895, "c": 5.716, "beta": 93.58}, "sites": [["Ca", "4e", 0, 0.1854, 0.25], ["La", "4e", 0, 0.4209, 0.25], ["F", "4e", 0, 0.8647, 0.25], ["F", "8f", -0.0005, 0.3005, -0.0089], ["F", "8f", 0.2482, 0.4507, 0.624]], "relaxed_in": "r²SCAN", "starting_structure": "a guess, made by putting other elements into a structure that a learned potential had relaxed, and scaling its cell"}, "values": {"infrared_active_lines": 18, "strongest_line_cm-1": null, "as_calculated_for_the_unstable_structure": {"strongest_line_cm-1": 174, "its_intensity_km_per_mol": 268, "total_intensity_km_per_mol": 2158, "highest_polar_longitudinal_frequency_cm-1": 491, "lines": [{"frequency_cm-1": -94, "symmetry": "Bu (⊥ b)", "relative_intensity": 52, "raman_active": false, "kinetic_energy": "F 68%, Ca 32%"}, {"frequency_cm-1": -85, "symmetry": "Bg", "relative_intensity": null, "raman_active": true, "kinetic_energy": "F 60%, Ca 34%"}, {"frequency_cm-1": 56, "symmetry": "Bu (⊥ b)", "relative_intensity": 54, "raman_active": false, "kinetic_energy": "Ca 65%, F 28%", "motion": "stretches Ca–F"}, {"frequency_cm-1": 58, "symmetry": "Bg", "relative_intensity": null, "raman_active": true, "kinetic_energy": "Ca 56%, F 33%", "motion": "stretches Ca–F"}, {"frequency_cm-1": 64, "symmetry": "Bg", "relative_intensity": null, "raman_active": true, "kinetic_energy": "La 72%, F 19%"}, {"frequency_cm-1": 80, "symmetry": "Bu (⊥ b)", "relative_intensity": 43, "raman_active": false, "kinetic_energy": "F 88%", "motion": "stretches Ca–F"}, {"frequency_cm-1": 116, "symmetry": "Bg", "relative_intensity": null, "raman_active": true, "kinetic_energy": "F 48%, La 36%, Ca 16%"}, {"frequency_cm-1": 123, "symmetry": "Au (∥ b)", "relative_intensity": 0, "raman_active": false, "kinetic_energy": "F 96%", "motion": "stretches Ca–F"}, {"frequency_cm-1": 126, "symmetry": "Bu (⊥ b)", "relative_intensity": 14, "raman_active": false, "kinetic_energy": "F 54%, Ca 38%"}, {"frequency_cm-1": 140, "symmetry": "Ag", "relative_intensity": null, "raman_active": true, "kinetic_energy": "La 71%"}, {"frequency_cm-1": 145, "symmetry": "Bg", "relative_intensity": null, "raman_active": true, "kinetic_energy": "F 50%, La 30%, Ca 20%"}, {"frequency_cm-1": 155, "symmetry": "Bu (⊥ b)", "relative_intensity": 55, "raman_active": false, "kinetic_energy": "F 62%, La 33%"}, {"frequency_cm-1": 174, "symmetry": "Au (∥ b)", "relative_intensity": 100, "raman_active": false, "kinetic_energy": "Ca 61%, F 39%", "motion": "stretches Ca–F"}, {"frequency_cm-1": 178, "symmetry": "Bg", "relative_intensity": null, "raman_active": true, "kinetic_energy": "F 91%"}, {"frequency_cm-1": 179, "symmetry": "Ag", "relative_intensity": null, "raman_active": true, "kinetic_energy": "F 68%, Ca 32%", "motion": "stretches Ca–F"}, {"frequency_cm-1": 193, "symmetry": "Au (∥ b)", "relative_intensity": 19, "raman_active": false, "kinetic_energy": "F 84%"}, {"frequency_cm-1": 209, "symmetry": "Bg", "relative_intensity": null, "raman_active": true, "kinetic_energy": "F 71%, Ca 26%", "motion": "stretches Ca–F"}, {"frequency_cm-1": 214, "symmetry": "Ag", "relative_intensity": null, "raman_active": true, "kinetic_energy": "F 51%, Ca 40%"}, {"frequency_cm-1": 216, "symmetry": "Bu (⊥ b)", "relative_intensity": 51, "raman_active": false, "kinetic_energy": "F 78%, Ca 22%", "motion": "stretches Ca–F"}, {"frequency_cm-1": 240, "symmetry": "Au (∥ b)", "relative_intensity": 84, "raman_active": false, "kinetic_energy": "F 70%, La 29%", "motion": "stretches La–F"}, {"frequency_cm-1": 241, "symmetry": "Bu (⊥ b)", "relative_intensity": 90, "raman_active": false, "kinetic_energy": "F 69%, La 30%", "motion": "stretches La–F"}, {"frequency_cm-1": 250, "symmetry": "Ag", "relative_intensity": null, "raman_active": true, "kinetic_energy": "F 99%", "motion": "stretches Ca–F"}, {"frequency_cm-1": 257, "symmetry": "Bg", "relative_intensity": null, "raman_active": true, "kinetic_energy": "F 94%"}, {"frequency_cm-1": 258, "symmetry": "Bu (⊥ b)", "relative_intensity": 7, "raman_active": false, "kinetic_energy": "F 98%", "motion": "stretches La–F"}, {"frequency_cm-1": 264, "symmetry": "Ag", "relative_intensity": null, "raman_active": true, "kinetic_energy": "F 90%"}, {"frequency_cm-1": 274, "symmetry": "Bg", "relative_intensity": null, "raman_active": true, "kinetic_energy": "F 65%, La 25%", "motion": "stretches La–F"}, {"frequency_cm-1": 283, "symmetry": "Ag", "relative_intensity": null, "raman_active": true, "kinetic_energy": "F 100%", "motion": "stretches Ca–F"}, {"frequency_cm-1": 291, "symmetry": "Bg", "relative_intensity": null, "raman_active": true, "kinetic_energy": "F 79%, Ca 17%", "motion": "stretches La–F"}, {"frequency_cm-1": 292, "symmetry": "Au (∥ b)", "relative_intensity": 62, "raman_active": false, "kinetic_energy": "F 95%"}, {"frequency_cm-1": 307, "symmetry": "Bu (⊥ b)", "relative_intensity": 72, "raman_active": false, "kinetic_energy": "F 94%", "motion": "stretches La–F"}, {"frequency_cm-1": 322, "symmetry": "Ag", "relative_intensity": null, "raman_active": true, "kinetic_energy": "F 99%", "motion": "stretches La–F and Ca–F"}, {"frequency_cm-1": 331, "symmetry": "Bg", "relative_intensity": null, "raman_active": true, "kinetic_energy": "F 96%", "motion": "stretches La–F"}, {"frequency_cm-1": 340, "symmetry": "Au (∥ b)", "relative_intensity": 14, "raman_active": false, "kinetic_energy": "F 99%", "motion": "stretches La–F"}, {"frequency_cm-1": 366, "symmetry": "Au (∥ b)", "relative_intensity": 0, "raman_active": false, "kinetic_energy": "F 87%", "motion": "stretches Ca–F and La–F"}, {"frequency_cm-1": 371, "symmetry": "Ag", "relative_intensity": null, "raman_active": true, "kinetic_energy": "F 88%", "motion": "stretches La–F"}, {"frequency_cm-1": 376, "symmetry": "Bu (⊥ b)", "relative_intensity": 88, "raman_active": false, "kinetic_energy": "F 94%", "motion": "stretches La–F"}, {"frequency_cm-1": 379, "symmetry": "Bg", "relative_intensity": null, "raman_active": true, "kinetic_energy": "F 94%", "motion": "stretches La–F"}, {"frequency_cm-1": 403, "symmetry": "Ag", "relative_intensity": null, "raman_active": true, "kinetic_energy": "F 89%", "motion": "stretches La–F"}, {"frequency_cm-1": 432, "symmetry": "Au (∥ b)", "relative_intensity": 0, "raman_active": false, "kinetic_energy": "F 95%", "motion": "stretches La–F"}]}}, "ground_state": {"method": "r²SCAN", "program": "dft", "energy_above_hull_meV_per_atom": 142, "magnetic_order": "none"}, "notes_on_the_results": {"notes": ["The second strongest line, at 241 cm⁻¹, is 90% as strong as the strongest, so a small error could make them change places. No line or strength counts as a value, since the structure is unstable.", "The Born charges, as means over directions and each element's atoms, are 2.48 for Ca, 3.92 for La and −1.28 for F. A line's dipole needn't follow from the mean Born charges, since their principal values run from −2.20 to −0.75 for F.", "An imaginary frequency means that in r²SCAN the crystal would distort along that vibration. Moving the atoms along the vibration at 94i cm⁻¹ would lower the space group to Cc."]}, "run_times": {"this_property": ["r²SCAN DFPT Γ-point phonons, permittivity and Born charges with their ground state (14 atoms, 48 k-points, further k-points of its own for the field's response): 32 s on 16 vCPUs (Intel Xeon)."]}}